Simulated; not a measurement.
{"property": "nucleation of a metal on a surface: a small cluster, flat against heaped", "metal": "Rh", "atoms": 2, "substrate": "Ru(0001), with a quarter layer of O in hcp hollows (2×2)", "series": ["Rh clusters on Ru(0001), with a quarter layer of O in hcp hollows (2×2), by the number of atoms", "Clusters of 2 atoms on Ru(0001), with a quarter layer of O in hcp hollows (2×2), by the metal", "Clusters of 2 Rh atoms, by the substrate"], "slab": "The slab was cut from the bulk crystal, with 4 atomic layers. The lowest 2 are held at the bulk's places. Its cell has 68 atoms.", "method": "Plane-wave PAW DFT, with a dipole correction, a 3×3 k-mesh and 0.15 eV of Gaussian smearing, from which the energies are extrapolated to none. r²SCAN+rVV10 (cutoff 570 eV) chose the structures. RPBE (510 eV) and PBEsol (510 eV) relaxed those again wherever they give a value, with no wider search. All are on r²SCAN+rVV10's lattice. In the DFT code each final energy had a search for lower electronic states with collinear spins, which doesn't try every magnetic order. There is no spin–orbit, zero-point or thermal term, and no vibrations were calculated. The free atom is in each method's lowest state, which needn't be the real atom's.", "search": "The learned potentials PET-MAD-S v1.6.0 and PET-OMat-S v1.0.0 (with D3) and a third one relaxed 350 random, grown and altered starts, and any that split or came within 4.3 Å of its periodic image was dropped. r²SCAN+rVV10 at 450 eV on a 2×2 k-mesh shifted off Γ began to relax 13 of their low structures, and went on with 8, of which 5 had the full settings. A potential also chose some of the relaxations' steps, but every structure here ends on DFT's own forces (at most 0.06 eV/Å, or 0.08 in the other relaxed methods).", "definitions": "A cluster is heaped if an atom sits on top of others, or stands over 1.2 Å above one and clearly further from the slab, so an upright one counts. Any other is called flat, and can be tilted, puckered or even three-dimensional. Either may be a saddle. One under which a bond of the slab has parted counts apart, as reacted. Reactions, alloying and defects weren't searched for. But for their difference, the energies are of the lower of flat and heaped, and a positive binding is a gain.", "known_errors": "This method missed our own marks against measurements. In r²SCAN+rVV10, dimers' binding on metals had a median error of 47% (0.09 eV; always guessing the measured median gives 34%), too strong in 6 of 14, with the right sign in 10 of 11 changes over 0.1 eV. Lone atoms' binding, nearly all on metals, had a median error of 26% (0.53 eV; always guessing the measured median gives 15%), too strong in 21 of 26, with the right sign in 48 of 62 changes over 0.1 eV. Whether the flat cluster of six is the lower gave the observed wetting in 50 of 59 pairs, and wrongly said 'wets' in 9 and 'does not wet' in 0, while guessing that metals alone are wetted gets 50. No nitride, silica or passivated face was among these. A search of twice the effort from another seed, on 25 random pairs of this sort, ended over 0.1 eV lower for 8 of 129 structures and as much higher for 1 (by at most 1.2 eV, or 11% of that one's binding against free atoms). It found 6 forms that the first hadn't, and missed 3. With a denser mesh (and a metal one layer thicker) or a wider sheet, the binding per atom of 12 clusters of four against free atoms moved by at most 0.09 eV (2%). Heaped less flat moved by at most 0.11 eV (10% of its mean size), but for one case whose new search missed the lowest heap, by 2.0 eV.", "doubts": ["Some of these results are doubtful; see the notes after them."], "energies_eV": {"binding per atom, against lone adatoms": {"r²SCAN+rVV10": 0.3, "RPBE": 0.28, "PBEsol": 0.34}, "binding of the last atom, against a lone adatom": {"r²SCAN+rVV10": 0.61, "RPBE": 0.55, "PBEsol": 0.68}, "energy per atom over the bulk metal": {"r²SCAN+rVV10": 1.42, "RPBE": 1.23, "PBEsol": 1.47}, "binding per atom, against free atoms": {"r²SCAN+rVV10": 4.36, "RPBE": 3.76, "PBEsol": 5.21}}, "agreement_on_the_sign": {"binding per atom, against lone adatoms": "all 3 methods agree"}, "forms_not_found": {"heaped": "Of the heaped structures that r²SCAN+rVV10 followed, 1 became flat and 1 reacted with the surface."}, "reacted_over_the_lowest_intact_in_r²SCAN+rVV10_eV": 0.26, "structures_in_r²SCAN+rVV10": {"surface_cell_ang": [[10.79, 0.0], [-5.39, 9.34]], "flat": {"shape": "a line", "raised_atoms": 0, "distances_between_neighbours_ang": [2.52], "each_atom's_nearest_in_the_slab_ang": ["Ru 2.50, Ru 2.52, Ru 2.55", "Ru 2.50, Ru 2.52, Ru 2.55"], "heights_over_the_clean_slab's_highest_atom_but_H_ang": [0.86, 0.86], "largest_move_of_a_slab_atom_but_H_ang": 0.18, "bader_charge_e": -0.02, "atoms'_Hirshfeld_moments_muB": [0.2, 0.2], "moment_of_the_cell_muB": 1.3, "work_function_eV": 4.55, "binding_within_the_cluster_lifted_off_and_frozen_eV": 2.13, "binding_of_that_frozen_cluster_to_the_slab_eV": 6.59, "distance_to_its_periodic_image_ang": 8.3, "atoms_from_its_middle_ang": ["Rh -0.63 1.09 0.00", "Rh 0.63 -1.09 0.00"], "nearest_slab_atoms_ang": ["Ru -2.06 0.44 -1.94", "Ru -0.65 -2.00 -1.94", "Ru 0.72 0.41 -2.02", "Ru 1.98 -1.97 -1.97", "Ru -0.72 2.70 -1.97", "O -2.17 -1.25 -0.81", "O 3.45 -1.14 -0.84", "O 0.73 3.56 -0.84"]}, "reacted": {"shape": "a line", "distances_between_neighbours_ang": [2.55], "each_atom's_nearest_in_the_slab_ang": ["O 1.97", "Ru 2.50, Ru 2.51, Ru 2.57"], "heights_over_the_clean_slab's_highest_atom_but_H_ang": [0.91, 0.82], "slab_bonds_parted": {"O–Ru": 1}, "largest_move_of_a_slab_atom_but_H_ang": 1.08, "bader_charge_e": 0.14, "atoms'_Hirshfeld_moments_muB": [0.5, 0.5], "moment_of_the_cell_muB": 1.8, "work_function_eV": 4.71, "distance_to_its_periodic_image_ang": 8.6, "atoms_from_its_middle_ang": ["Rh -1.05 -0.72 0.05", "Rh 1.05 0.72 -0.05"], "nearest_slab_atoms_ang": ["O -0.29 -2.46 -0.47", "Ru -0.27 0.17 -2.09", "Ru 2.41 0.06 -2.05", "Ru 1.03 2.41 -1.99", "Ru -1.66 -2.33 -1.94", "Ru -2.87 0.05 -2.06", "O 2.47 3.24 -0.85", "Ru 1.11 -2.31 -1.95"]}}, "lone_adatom": {"binding_against_the_free_atom_eV": {"r²SCAN+rVV10": 4.06, "RPBE": 3.48, "PBEsol": 4.87}, "in_r²SCAN+rVV10": {"each_atom's_nearest_in_the_slab_ang": ["Ru 2.42, Ru 2.50, Ru 2.50"], "heights_over_the_clean_slab's_highest_atom_but_H_ang": [0.78], "largest_move_of_a_slab_atom_but_H_ang": 0.11, "bader_charge_e": 0.02, "atoms'_Hirshfeld_moments_muB": [0.6], "moment_of_the_cell_muB": 3.6, "work_function_eV": 4.79}}, "free_atom's_unpaired_electrons": {"r²SCAN+rVV10": 3.0, "RPBE": 3.0, "PBEsol": 3.0}, "bulk_metal_cohesive_energy_eV": {"r²SCAN+rVV10": 5.79, "RPBE": 4.99, "PBEsol": 6.67}, "clean_slab_in_r²SCAN+rVV10": {"work_function_eV": 5.3}, "notes_on_the_results": {"doubts": ["The program questioned the state or energy of the lone adatom in r²SCAN+rVV10 (unconfirmed_state).", "The clean slab is magnetic in r²SCAN+rVV10, which may be an artefact, and the energies there include whatever of that magnetism the metal quenches."]}, "run_times": ["relaxations with a learned potential, and not DFT, 5 runs (69 to 70 atoms): 1 to 11 s each on one shared H100.", "search for a cluster's structures on the learned potential PET-MAD-S v1.6.0, 2 runs (69 to 70 atoms): 227 to 361 s each on 8 vCPUs (AMD EPYC).", "search for a cluster's structures on the learned potential PET-OMat-S v1.0.0, 2 runs (69 to 70 atoms): 83 to 427 s each on 8 vCPUs (AMD EPYC).", "r²SCAN+rVV10 points of a first look at a cluster, in the DFT code, 8 runs (69 to 70 atoms): 272 to 545 s each on 8 vCPUs (AMD EPYC, Intel Xeon).", "r²SCAN+rVV10 points of a first look at a cluster (first steps chosen on PET-MAD-S v1.6.0, corrected to them), in the DFT code, 5 runs (69 to 70 atoms): 279 to 805 s each on 8 vCPUs (AMD EPYC, Intel Xeon).", "r²SCAN+rVV10 points of a first look at a cluster (first steps chosen on PET-OMat-S v1.0.0, corrected to them), in the DFT code, 6 runs (69 to 70 atoms): 306 to 1,156 s each on 8 vCPUs (AMD EPYC, Intel Xeon).", "r²SCAN+rVV10 points that relax a cluster (first steps chosen on PET-OMat-S v1.0.0, corrected to them), in the DFT code, 2 runs (70 atoms): 6,065 to 6,375 s each on 8 vCPUs (Intel Xeon).", "r²SCAN+rVV10 points that relax a cluster, with the search for lower states (first steps chosen on PET-OMat-S v1.0.0, corrected to them), in the DFT code, 3 runs (69 to 70 atoms): 2,056 to 6,530 s each on 16 vCPUs (AMD EPYC, Intel Xeon).", "r²SCAN+rVV10 points that relax a cluster, with the search for lower states (first steps chosen on PET-MAD-S v1.6.0, corrected to them), in the DFT code, 2 runs (70 atoms): 1,673 to 3,934 s each on 16 vCPUs (AMD EPYC, Intel Xeon).", "r²SCAN+rVV10 points that relax a cluster, with the search for lower states, in the DFT code, 2 runs (69 to 70 atoms): 2,848 to 9,189 s each on 16 vCPUs (AMD EPYC, Intel Xeon).", "RPBE points that relax a cluster, with the search for lower states (first steps chosen on PET-MAD-S v1.6.0, corrected to them), in the DFT code (70 atoms): 696 s on 16 vCPUs (AMD EPYC).", "PBEsol points that relax a cluster, with the search for lower states (first steps chosen on PET-MAD-S v1.6.0, corrected to them), in the DFT code (70 atoms): 378 s on 16 vCPUs (AMD EPYC).", "r²SCAN+rVV10 single points of a cluster lifted off its slab, with the search for lower states, in the DFT code (2 atoms): 1,538 s on 8 vCPUs (Intel Xeon).", "r²SCAN+rVV10 relaxation of a clean slab (68 atoms): 922 s on 16 vCPUs (AMD EPYC).", "test of whether clusters break a slab's bonds, on the learned potential PET-MAD-S v1.6.0 (72 atoms): 202 s on 4 vCPUs (AMD EPYC).", "test of whether clusters break a slab's bonds, on the learned potential PET-OMat-S v1.0.0 (72 atoms): 121 s on 4 vCPUs (AMD EPYC).", "drawing of a cluster's random starts, 14 runs (69 to 74 atoms): 2 to 3 s each on 4 vCPUs (AMD EPYC).", "RPBE relaxation of a clean slab, 2 runs (68 atoms): 31 to 399 s each on 16 vCPUs (AMD EPYC).", "RPBE points that relax a cluster, with the search for lower states, in the DFT code (69 atoms): 370 s on 16 vCPUs (AMD EPYC).", "PBEsol relaxation of a clean slab, 2 runs (68 atoms): 29 to 449 s each on 16 vCPUs (AMD EPYC).", "PBEsol points that relax a cluster, with the search for lower states, in the DFT code (69 atoms): 693 s on 16 vCPUs (Intel Xeon).", "r²SCAN+rVV10 single point of a clean slab, with the search for lower states, in the DFT code (68 atoms): 1,071 s on 16 vCPUs (AMD EPYC).", "r²SCAN+rVV10 states of a free atom in the DFT code (1 atoms): 56 s on 8 vCPUs (AMD EPYC).", "r²SCAN+rVV10 relaxation of a bulk metal in the DFT code (1 atoms): 12 s on 8 vCPUs (AMD EPYC).", "RPBE single point of a clean slab, with the search for lower states, in the DFT code (68 atoms): 249 s on 16 vCPUs (AMD EPYC).", "RPBE states of a free atom in the DFT code (1 atoms): 24 s on 8 vCPUs (AMD EPYC).", "RPBE relaxation of a bulk metal in the DFT code (1 atoms): 8 s on 8 vCPUs (AMD EPYC).", "PBEsol single point of a clean slab, with the search for lower states, in the DFT code (68 atoms): 247 s on 16 vCPUs (AMD EPYC).", "PBEsol states of a free atom in the DFT code (1 atoms): 18 s on 8 vCPUs (AMD EPYC).", "PBEsol relaxation of a bulk metal in the DFT code (1 atoms): 8 s on 8 vCPUs (AMD EPYC)."]}